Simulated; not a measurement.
{"property": "ideal shear strength", "host": "WC", "host_structure": "WC-type", "load": "shear on (0 0 0 1) along [1 -1 0 0]", "hydrostatic_pressure_GPa": 4, "series": ["The ideal strength of WC-type WC in shear on (0 0 0 1) along [1 -1 0 0], by pressure"], "definition": "The crystal's (0 0 0 1) planes, whose normal is z, are sheared evenly towards [1 -1 0 0], which is x, with its atoms and the other five stresses relaxed. The pressure, which is negative in tension, is applied first and kept. Strains are from that state, and stresses are beyond it. The ideal strength is the first peak of the true stress against the engineering strain, along a path that keeps the cell's periodicity and the symmetry that the load leaves. It is an upper bound for a crystal with no defects, and real ones usually fail far below it.", "method": "r²SCAN, PBEsol and RPBE each relaxed the crystal and followed its own path, in VASP 6.6.1 (a patched build), in a cell of 2 atoms with 9,261 k-points and Methfessel–Paxton smearing of 0.2 eV. All values are from plane waves to 600 eV and the PAW datasets W_sv_GW and C_GW_new. Stresses were corrected for the basis's Pulay stress. An optimiser of ours relaxed whatever the load's symmetry leaves free, until what was left should change the stress by about 1% or 0.02 GPa, though a point, even the peak, can be some 6% high where the crystal is about to give way. The highest point was then nudged, within that symmetry, and relaxed again more tightly. A fall of under 2% or 0.12 GPa isn't counted as a peak. The peak is the highest calculated point, so its strain can be off by half a step, and its stress can be about 2% low. The runs had no spin, and at the highest stress a start from parallel moments found no lower state. r²SCAN's path was tested near its highest stress, and further back if it was unstable there. The test took the phonons by finite displacements (Phonopy), at the 16 wavevectors of a supercell of 32 atoms with 192 k-points, and long waves in every direction from the elastic constants under that stress. It misses instabilities at other wavevectors, and any that has healed by that strain. Wavevectors are in the conventional cell's reciprocal vectors. There is no spin–orbit coupling, zero-point motion or temperature.", "known_errors": "Values of this sort haven't been checked against measurements. In a sample of cases, a finer k-mesh with less smearing moved most peaks by under 1%, but several metals' by up to 7%. Where a curve pauses, the mesh can also decide whether that pause counts as the first peak, and so change the value severalfold. Single points in a second code, our DFT code, on the same structures gave most peak stresses within 2%, and all over 1 GPa within 6%. A metal's first slope is less certain than its peak. ", "peak_stress_GPa": {"r2SCAN": 37.9, "PBEsol": 38.3, "RPBE": 34.4}, "agreement": "The methods span 3.9 GPa, or 11% of their mean size.", "strain_at_the_peak_percent": {"r2SCAN": 15.7, "PBEsol": 15.8, "RPBE": 15.6}, "how_the_path_ends": {"r2SCAN, PBEsol and RPBE": "The stress passes through a smooth peak."}, "earlier_instability": "In r²SCAN no tested phonon or long wave is clearly unstable at a strain of 14.0%, where the stress is 98% of its highest.", "unstrained_crystal": {"space_group": "P-6m2 (187)", "conventional_cell_to_which_the_indices_refer": {"r2SCAN": {"a_ang": 2.902, "c_ang": 2.828, "gamma": 120.0}, "PBEsol": {"a_ang": 2.889, "c_ang": 2.82, "gamma": 120.0}, "RPBE": {"a_ang": 2.922, "c_ang": 2.849, "gamma": 120.0}}, "structure_r2SCAN": {"cell_ang": [[2.513, 1.451, 0.0], [-2.513, 1.451, 0.0], [0.0, 0.0, 2.828]], "atoms_ang": ["W 0.000 0.000 0.000", "C -0.838 1.451 1.414"]}}, "path_r2SCAN": {"columns": ["strain_percent", "stress_GPa", "enthalpy_meV_per_atom", "volume_change_percent", "strain_along_z_percent", "the_W–C_bond_that_stretches_most_ang"], "rows": ["0.0 | 0.0 | 0.0 | 0.0 | 0.0 | 2.192", "1.4 | 4.58 | 2.1 | 0.0 | 0.0 | 2.208", "3.5 | 11.4 | 12.8 | 0.1 | 0.0 | 2.233", "7.0 | 22.1 | 50.6 | 0.4 | 0.2 | 2.28", "10.5 | 31.2 | 110.9 | 0.8 | 0.4 | 2.34", "12.2 | 34.7 | 148.0 | 1.1 | 0.5 | 2.379", "14.0 | 37.1 | 188.2 | 1.4 | 0.7 | 2.424", "15.7 | 37.9 | 228.7 | 1.7 | 0.8 | 2.477", "17.5 | 37.1 | 270.6 | 2.2 | 1.0 | 2.539", "21.0 | 33.6 | 346.7 | 3.2 | 1.2 | 2.657"]}, "tests_of_stability_r2SCAN": {"columns": ["strain_percent", "lowest_phonon", "stiffness_of_the_softest_long_wave_GPa"], "rows": ["14.0 | 4.00 THz at q = (0, 0, 0.5) | 69.7"]}, "path_PBEsol_strain_percent_and_stress_GPa": "0.0 0.0; 1.4 4.62; 3.5 11.5; 7.0 22.3; 10.5 31.7; 14.0 37.4; 15.8 38.3; 17.5 37.6; 21.0 33.9", "path_RPBE_strain_percent_and_stress_GPa": "0.0 0.0; 1.4 4.22; 3.5 10.5; 7.0 20.3; 10.5 28.7; 12.2 31.8; 14.0 33.9; 15.6 34.4; 17.5 33.5; 21.0 30.0", "at_the_highest_stress_r2SCAN": {"space_group": "Cm (8)", "stresses_xx_yy_zz_yz_xz_xy_GPa_tension_positive": [-0.04, -0.02, -0.03, 0.0, 37.9, 0.0], "bonds_in_the_cell_with_their_lengths_unstrained_and_here_ang": ["1 W–C: 2.19 to 2.48", "2 W–C: 2.19 to 2.23", "2 W–C: 2.19 to 2.14", "1 W–C: 2.19 to 2.07"], "structure": {"cell_ang": [[2.535, 1.451, 0.0], [-2.535, 1.451, 0.0], [0.444, 0.0, 2.852]], "atoms_ang": ["W -0.039 0.000 -0.025", "C -0.584 1.451 1.450"]}}, "run_times": ["r²SCAN relaxation of the crystal, in VASP, 2 runs (2 atoms): 126 to 256 s each on 16 vCPUs (AMD EPYC).", "r²SCAN relaxations along the path, in VASP, 2 runs (2 atoms): 458 to 1,211 s each on 16 vCPUs (AMD EPYC).", "r²SCAN single point at the peak, and a trial of moments, in VASP (2 atoms): 520 s on 16 vCPUs (AMD EPYC).", "r²SCAN phonons and stiffness of the unstrained crystal, in VASP (32 atoms): 1,684 s on 32 vCPUs (Intel Xeon).", "r²SCAN phonons and stiffness of the strained crystal, in VASP (32 atoms): 8,540 s on 32 vCPUs (AMD EPYC).", "PBEsol relaxation of the crystal, in VASP (2 atoms): 69 s on 16 vCPUs (AMD EPYC).", "PBEsol relaxations along the path, in VASP (2 atoms): 1,050 s on 16 vCPUs (AMD EPYC).", "RPBE relaxation of the crystal, in VASP (2 atoms): 50 s on 16 vCPUs (AMD EPYC).", "RPBE relaxations along the path, in VASP (2 atoms): 1,442 s on 16 vCPUs (AMD EPYC)."]}